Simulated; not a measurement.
{"material": "P6₃/mmc Ta₂GaC(0001) on R-3m RbHoO₂(0001)", "family": "metals on semiconductors and insulators", "design": {"substrate": "RbHoO2", "film": "Ta2GaC", "fit": 1}, "method": "One abrupt interface between two stoichiometric slabs in vacuum, at 0 K, with the film strained to the substrate. Indices are on the axes of each space group's standard setting. Each crystal was relaxed beforehand in r²SCAN+rVV10 in VASP. The learned potential PET-MAD ranked its faces and endings, and with D3 chose the arrangement, and but for magnetic metals and some other magnets set the film's thinning and inner displacements and each slab's far face, which DFT holds as they are. r²SCAN+rVV10 in our DFT code (PAW, 480 eV, dipole correction) relaxed up to 6 Å on each side of the interface, and the same atoms of each slab alone, for up to three pairs of endings. The values are those of the pair with the highest work of separation less the cost of its two cuts, which is the potential's less what the bare slabs gain in DFT. Band edges are those of the unstrained bulk crystals in HSE06, plus any spin–orbit shift from r²SCAN in VASP, lined up by the atoms' potentials in each slab's middle, and followed to the interface along any field there.", "check_against_measurements": {"summary": "The barriers were compared with published measurements on 249 pairs, whatever face was measured and with a pair's two barriers related by its measured gap, and were 0.45 eV off for electrons and 0.53 for holes (root mean square), with the largest misses on wide gaps. Their differences between two substrates under one metal beat predicting none, though for electrons only narrowly without the gaps of over 5 eV, but those between two metals on one substrate didn't: they were 0.44 eV off against 0.38, though 70% of those measured at 0.2 eV or more had the right sign. The works were compared with those of 62 pairs, mostly from liquid drops on ceramics or glass and then raised by 28% (the median by which the solid metals' calculated surface energies exceed their liquids' measured surface tensions), and were 0.76 J/m² too high on average, most of all on nitrides, SiC and diamond, and their differences were worse than predicting none (1.04 against 0.54 J/m²). The dipole is unchecked. Where two metals' barriers were calculated to differ by 0.65 eV or more, the measured difference was typically a third of that, so a ranking of metals is the calculation's, and may not hold in real contacts. The 25 electron barriers that were calculated at 0.6 eV or less, with 1.5 eV or more for holes, were 0.5 eV too low on average. About a fifth of the library was added after this comparison: most of its magnets, ordered alloys and semimetals, every crystal of over 24 atoms, and those with Pr, Nd or a noble gas. Eleven electron barriers with those metals, seven of them Cr's, were then 0.77 eV off, or 0.43 without Cr on BN, which was 2.2 eV too low. Three more were stopped unfinished.", "properties": {"electron barrier": {"bar": "missed, with an error in a change of substrate of 0.63 eV, against a bar of 0.40 and 1.31 for predicting no change", "least_change_taken_as_resolved": "0.65 eV"}, "hole barrier": {"bar": "missed, with an error in a change of substrate of 0.80 eV, against a bar of 0.40 and 1.71 for predicting no change", "least_change_taken_as_resolved": "0.8 eV"}}, "failed": {"a barrier's change between two metals on one substrate": "an error of 0.44 eV, against a bar of 0.40 and 0.38 for predicting no change", "work of separation": "an error in a change of 1.04 J/m², against a bar of 0.45 and 0.54 for predicting no change"}}, "known_limit": "Against measurements of liquid metals on crystals with a gap, this method's works of separation did worse than predicting no change. They are those of ideal, clean faces, and can be many times the measured ones, above all on diamond, SiC and nitrides. Where our DFT code holds a lanthanide's 4f shell in the core, it uses pslibrary's PAW files with an added f projector. That projector was set by agreement with VASP, so a repeat in VASP isn't wholly independent.", "warnings": ["The 4f electrons of Ho are held in the core, as for a trivalent atom, by pslibrary's PAW files with an added f projector that was set by agreement with VASP.", "Nothing tests how far the two crystals would react in time, or whether this interface could be grown. Other faces, endings or oxygen contents can give very different values."], "caution": "Some of these results are doubtful; see the notes after them.", "substrate": {"formula": "RbHoO2", "space_group": "R-3m", "lattice_lengths_A": [3.446, 3.446, 19.424], "face": "(0001)", "cells_in_the_ending": 2, "outer_planes_before_relaxing": "Rb, O₂ at 2.1 Å", "on_the_relaxed_bare_face": "each element's outermost atom lies at a depth of 0.0 Å for Rb, 1.8 Å for O and 2.9 Å for Ho", "hse06_gap_eV": 5.06, "r2scan_rvv10_gap_without_spin_orbit_coupling_eV": 4.07, "spin_orbit_coupling_included": true, "bare_ionisation_energy_eV": 2.21, "bare_electron_affinity_eV": -2.85}, "film": {"formula": "Ta2GaC", "space_group": "P6_3/mmc", "lattice_lengths_A": [3.097, 3.097, 13.534], "face": "(0001)", "cells_in_the_ending": 1, "outer_planes_before_relaxing": "Ta, C at 1.2 Å, Ta at 2.5 Å", "on_the_relaxed_bare_face": "each element's outermost atom lies at a depth of 0.0 Å for Ta, 1.2 Å for C and 4.8 Å for Ga", "note": "The lattice lengths are the unstrained crystal's, and the bare levels the strained film's.", "bare_work_function_eV": 5.21}, "fit": "8 cells of Ta₂GaC(0001) on 6 of RbHoO₂(0001), with [11-20] along [1-100], in 61.7 Å² and 136 atoms; the film is strained by −3.6% and −3.6% in the plane and +3.1% along its normal", "values": {"electron_barrier_eV": 4.33, "hole_barrier_eV": 0.73, "work_of_separation_J_per_m2": 0.5, "shortest_distance_across_A": 3.99, "interface_dipole_eV": 3.73}, "standard_errors": {}, "definitions": {"electron_barrier_eV": "The substrate's conduction edge less the Fermi level.", "hole_barrier_eV": "The Fermi level less the substrate's valence edge.", "work_of_separation_J_per_m2": "The energy to part the interface into two relaxed slabs, with the film still strained.", "shortest_distance_across_A": "The shortest distance between an atom of the substrate and one of the film.", "interface_dipole_eV": "How far joining raises the film's levels against the substrate's, from where a common vacuum level puts them."}, "search": ["the learned potential PET-MAD, with D3's dispersion, relaxed 32 placings of 2 pairs of endings, and has a work of separation of 0.74 J/m² for this one", "RbHoO₂(0001) is made neutral by a partly filled outer plane, and ends, before relaxing and in 2 cells of its face, in Rb, O₂ at 2.1 Å", "Ta₂GaC ends, before relaxing and in one cell of its face, in Ta, C at 1.2 Å, Ta at 2.5 Å", "the potential has no spin, and was given Y in place of Ho"], "other_endings": ["in the same DFT with Ta₂GaC ending in Ga, Ta at 2.1 Å, which ranks 0.19 J/m² behind: electron barrier 4.32 eV, hole barrier 0.75 eV, dipole +3.01 eV and work of separation 0.38 J/m², with a bare work function of 4.47 eV for Ta₂GaC and Ga–Rb nearest across (its joined cell's furthest atom, of Rb, moved 0.25 Å; less sure, for states deep in a bare slab's gap)"], "bonding": "shortest distance across 3.99 Å (Ta–Rb, the film's atom first); contacts within 1.17 times their covalent radii and 0.7 Å of both atoms' shortest: Ta–Rb 9.7 per nm² at 3.99–4.35 Å", "structure": {"cell_A": [[-5.168, -2.984, 0.0], [5.168, -8.952, 0.0], [0.0, 0.0, 48.0]], "symbols": "Rb O O Ho Ho O O Rb Rb O O Ho Ho O O Rb Rb O O Ho Ho O O Rb Rb O O Ho Ho O O Rb Rb O O Ho Ho O O Rb Rb O O Ho Ho O O Rb Rb O O Ho Ho O O Rb Rb O O Ho Ho O O Rb Rb O O Ho Ho O O Rb Ga Ta C Ta Ga Ta C Ta Ga Ta C Ta Ga Ta C Ta Ga Ta C Ta Ga Ta C Ta Ga Ta C Ta Ga Ta C Ta Ga Ta C Ta Ga Ta C Ta Ga Ta C Ta Ga Ta C Ta Ga Ta C Ta Ga Ta C Ta Ga Ta C Ta Ga Ta C Ta", "substrate_atoms": 72, "positions_from_the_learned_potential_A": [[-0.13, -6.04, 6.66], [-1.68, -6.94, 8.6], [1.66, -7.0, 8.49], [1.73, -4.97, 9.6], [-0.02, -7.96, 9.74], [0.02, -5.95, 10.87], [3.41, -5.99, 10.82], [1.72, -6.96, 12.92], [-1.72, -6.96, 12.92], [-0.0, -7.96, 15.02], [1.72, -4.97, 15.02], [-1.72, -8.95, 16.16], [-0.0, -5.97, 16.16], [1.72, -6.96, 17.29], [-1.72, -6.96, 17.29], [1.72, -4.97, 19.39], [-0.0, -7.96, 19.39], [-0.02, -5.98, 21.37], [-1.68, -8.94, 21.43], [-1.73, -6.97, 22.69], [1.74, -6.96, 22.55], [1.68, -5.0, 23.65], [0.07, -7.92, 23.75], [0.14, -5.85, 25.69], [-1.85, -3.06, 6.66], [-3.41, -3.95, 8.6], [-0.07, -4.01, 8.49], [0.0, -1.98, 9.6], [-1.74, -4.98, 9.74], [-1.7, -2.97, 10.87], [1.68, -3.0, 10.82], [-0.0, -3.98, 12.92], [-3.45, -3.98, 12.92], [-1.72, -4.97, 15.02], [-0.0, -1.99, 15.02], [-3.45, -5.97, 16.16], [-1.72, -2.98, 16.16], [-0.0, -3.98, 17.29], [-3.45, -3.98, 17.29], [-0.0, -1.99, 19.39], [-1.72, -4.97, 19.39], [-1.74, -2.99, 21.37], [-3.41, -5.95, 21.42], [-3.45, -3.99, 22.69], [0.01, -3.97, 22.54], [-0.04, -2.02, 23.65], [-1.66, -4.94, 23.74], [-1.59, -2.92, 25.66], [1.59, -9.03, 6.66], [0.04, -9.92, 8.6], [3.38, -9.98, 8.49], [3.45, -7.95, 9.6], [1.71, -10.95, 9.74], [1.74, -8.94, 10.87], [5.13, -8.97, 10.82], [3.45, -9.95, 12.92], [-0.0, -9.95, 12.92], [1.72, -10.94, 15.02], [3.45, -7.96, 15.02], [-0.0, -11.94, 16.16], [1.72, -8.95, 16.16], [3.45, -9.95, 17.29], [-0.0, -9.95, 17.29], [3.45, -7.96, 19.39], [1.72, -10.94, 19.39], [1.7, -8.97, 21.38], [-5.13, -2.97, 21.42], [-0.0, -9.95, 22.69], [-1.71, -0.99, 22.54], [3.41, -7.98, 23.64], [-3.38, -1.96, 23.74], [1.94, -8.87, 25.69], [2.69, -5.39, 41.34], [1.83, -6.88, 39.13], [3.55, -6.88, 37.85], [2.68, -5.39, 36.54], [1.83, -6.89, 34.34], [2.69, -5.39, 32.16], [3.55, -6.88, 30.86], [1.83, -6.88, 29.59], [-2.48, -5.39, 41.34], [1.83, -3.9, 39.13], [-1.62, -6.88, 37.85], [-2.48, -5.39, 36.54], [1.83, -3.9, 34.34], [-2.48, -5.39, 32.16], [-1.62, -6.89, 30.86], [1.82, -3.9, 29.56], [0.11, -6.88, 41.34], [-0.76, -8.37, 39.13], [0.96, -8.38, 37.85], [0.1, -6.88, 36.54], [-0.76, -8.38, 34.34], [0.1, -6.88, 32.16], [0.96, -8.38, 30.86], [-0.76, -8.37, 29.57], [0.11, -3.9, 41.34], [-0.76, -5.39, 39.13], [0.96, -5.39, 37.85], [0.1, -3.9, 36.54], [-0.76, -5.39, 34.34], [0.1, -3.89, 32.16], [0.97, -5.39, 30.87], [-0.76, -5.39, 29.59], [0.11, -0.92, 41.34], [-0.76, -2.41, 39.13], [0.96, -2.41, 37.85], [0.1, -0.92, 36.54], [-0.76, -2.41, 34.34], [0.1, -0.91, 32.16], [0.97, -2.41, 30.86], [-0.75, -2.41, 29.59], [0.11, -9.87, 41.34], [4.41, -8.37, 39.13], [0.96, -11.36, 37.85], [0.1, -9.87, 36.54], [4.41, -8.38, 34.34], [0.1, -9.87, 32.17], [0.96, -11.36, 30.86], [4.41, -8.37, 29.56], [-2.48, -2.41, 41.34], [-3.34, -3.9, 39.13], [-1.62, -3.9, 37.85], [-2.48, -2.41, 36.54], [-3.34, -3.9, 34.34], [-2.48, -2.4, 32.16], [-1.62, -3.9, 30.86], [-3.34, -3.91, 29.57], [2.69, -8.38, 41.34], [1.83, -9.87, 39.13], [3.55, -9.87, 37.85], [2.68, -8.38, 36.54], [1.83, -9.87, 34.34], [2.69, -8.37, 32.16], [3.55, -9.86, 30.86], [1.82, -9.87, 29.59]], "relaxed_positions_A": [[-0.13, -6.04, 6.66], [-1.68, -6.94, 8.6], [1.66, -7.0, 8.49], [1.73, -4.97, 9.6], [-0.02, -7.96, 9.74], [0.02, -5.95, 10.87], [3.41, -5.99, 10.82], [1.72, -6.96, 12.92], [-1.72, -6.96, 12.92], [0.0, -7.96, 15.02], [1.72, -4.97, 15.02], [-1.72, -8.95, 16.16], [0.0, -5.97, 16.16], [1.72, -6.96, 17.29], [-1.72, -6.96, 17.29], [1.72, -4.97, 19.39], [0.0, -7.96, 19.39], [-0.02, -5.98, 21.44], [-1.68, -8.93, 21.5], [-1.73, -6.97, 22.71], [1.73, -6.96, 22.57], [1.68, -5.0, 23.66], [0.07, -7.92, 23.76], [0.12, -5.89, 25.7], [-1.85, -3.06, 6.66], [-3.41, -3.95, 8.6], [-0.07, -4.01, 8.49], [0.0, -1.98, 9.6], [-1.74, -4.98, 9.74], [-1.7, -2.97, 10.87], [1.68, -3.0, 10.82], [0.0, -3.98, 12.92], [-3.45, -3.98, 12.92], [-1.72, -4.97, 15.02], [0.0, -1.99, 15.02], [-3.45, -5.97, 16.16], [-1.72, -2.98, 16.16], [0.0, -3.98, 17.29], [-3.45, -3.98, 17.29], [0.0, -1.99, 19.39], [-1.72, -4.97, 19.39], [-1.74, -3.0, 21.44], [-3.41, -5.95, 21.5], [-3.45, -3.98, 22.71], [0.01, -3.97, 22.57], [-0.04, -2.02, 23.66], [-1.66, -4.94, 23.75], [-1.62, -2.93, 25.7], [1.59, -9.03, 6.66], [0.04, -9.92, 8.6], [3.38, -9.98, 8.49], [3.45, -7.95, 9.6], [1.71, -10.95, 9.74], [1.74, -8.94, 10.87], [5.13, -8.97, 10.82], [3.45, -9.95, 12.92], [0.0, -9.95, 12.92], [1.72, -10.94, 15.02], [3.45, -7.96, 15.02], [0.0, -11.94, 16.16], [1.72, -8.95, 16.16], [3.45, -9.95, 17.29], [0.0, -9.95, 17.29], [3.45, -7.96, 19.39], [1.72, -10.94, 19.39], [1.7, -8.96, 21.44], [-5.13, -2.96, 21.5], [-0.0, -9.95, 22.71], [-1.71, -0.99, 22.57], [3.4, -7.98, 23.65], [-3.38, -1.95, 23.75], [1.87, -8.88, 25.7], [2.69, -5.39, 41.32], [1.82, -6.88, 39.11], [3.55, -6.89, 37.82], [2.68, -5.39, 36.52], [1.82, -6.89, 34.32], [2.69, -5.4, 32.1], [3.55, -6.89, 30.81], [1.82, -6.88, 29.57], [-2.48, -5.39, 41.32], [1.82, -3.9, 39.11], [-1.62, -6.89, 37.82], [-2.49, -5.39, 36.52], [1.82, -3.9, 34.32], [-2.48, -5.4, 32.1], [-1.63, -6.89, 30.81], [1.82, -3.9, 29.56], [0.11, -6.89, 41.32], [-0.76, -8.38, 39.11], [0.96, -8.38, 37.82], [0.1, -6.89, 36.52], [-0.76, -8.38, 34.32], [0.1, -6.89, 32.1], [0.96, -8.38, 30.81], [-0.76, -8.37, 29.56], [0.11, -3.9, 41.32], [-0.76, -5.39, 39.11], [0.96, -5.39, 37.82], [0.1, -3.9, 36.52], [-0.76, -5.4, 34.32], [0.1, -3.9, 32.1], [0.96, -5.39, 30.81], [-0.76, -5.39, 29.57], [0.11, -0.92, 41.32], [-0.76, -2.41, 39.11], [0.96, -2.41, 37.82], [0.1, -0.92, 36.52], [-0.76, -2.41, 34.32], [0.1, -0.92, 32.1], [0.96, -2.41, 30.81], [-0.77, -2.41, 29.57], [0.11, -9.87, 41.32], [4.41, -8.38, 39.11], [0.96, -11.36, 37.82], [0.1, -9.87, 36.52], [4.41, -8.38, 34.32], [0.1, -9.87, 32.1], [0.96, -11.36, 30.81], [4.4, -8.38, 29.56], [-2.48, -2.41, 41.32], [-3.34, -3.9, 39.11], [-1.62, -3.9, 37.82], [-2.49, -2.41, 36.52], [-3.34, -3.9, 34.32], [-2.48, -2.41, 32.1], [-1.63, -3.9, 30.82], [-3.35, -3.9, 29.56], [2.69, -8.38, 41.32], [1.82, -9.87, 39.11], [3.55, -9.87, 37.82], [2.68, -8.38, 36.52], [1.82, -9.87, 34.32], [2.69, -8.38, 32.1], [3.55, -9.87, 30.81], [1.82, -9.86, 29.57]], "largest_force_eV_per_A": 0.022}, "notes_on_the_results": {"warnings": ["Alone, the slab of RbHoO₂ has states deep in its gap, as a face that isn't fully reconstructed does. Its bare levels, the dipole and the work may therefore be far from a real surface's, and so may the line-up where the crystals hardly bond."]}, "run_times": ["structure search with the learned potential PET-MAD and D3 (136 atoms): 144 s on 16 vCPUs (AMD EPYC).", "r²SCAN+rVV10 potentials and edges of a bulk crystal in our DFT code (4 atoms): 5 s on 16 vCPUs (AMD EPYC).", "HSE06 band edges of a bulk crystal in our DFT code (4 atoms): 18 s on 16 vCPUs (AMD EPYC).", "r²SCAN+rVV10 relaxation of a slab in our DFT code, 5 runs (64 to 136 atoms): 73 to 2,504 s each on 16 vCPUs (Intel Xeon).", "r²SCAN+rVV10 single point of a slab in our DFT code, 2 runs (136 atoms): 386 to 614 s each on 60 vCPUs (Intel Xeon).", "r²SCAN+rVV10 single point of a slab in our DFT code, 3 runs (64 to 72 atoms): 56 to 160 s each on 16 vCPUs (Intel Xeon)."]}